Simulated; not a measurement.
{"series": "Ordered monolayers: R–OH → RO* + H*; bare rutile SnO₂(110); 3.11 molecules per nm²", "what_changes": "the tail", "about": "These values are gathered from the members' own records, and the series may have further members that aren't given here. A pair of members is compared in the methods that have both. The methods disagree on it if two put it in opposite orders, each by more than any stated margin, and it's otherwise too close to tell if one is within that margin. Signs are counted likewise. A percentage is null where the mean size is within the margin. Agreement between methods doesn't show that they're right.", "quantities": [{"quantity": "the energy of the equation, per molecule, in eV", "methods_and_checks": ["Plane-wave PAW DFT in VASP 6.6.1, at 0 K with no vibrations. rev-vdW-DF2 relaxed the structures, and r²SCAN+rVV10, optB88-vdW and BEEF-vdW are single points on those. These calculations missed our marks against measured monolayers, as their changes of work function are off by 69 to 87%, mostly too negative, and their energies are unchecked. A second, harder search of 55 random layers found a packing over 0.1 eV lower for 3 of them, by up to 0.3 eV (16%). It moved their changes of work function, which depend strongly on the packing, by about 0.14 eV (12%) on average, and by up to 1.6 eV."], "members": [{"member": "R = butyl", "rev-vdW-DF2": -1.97, "r²SCAN+rVV10": -2.18, "optB88-vdW": -2.16, "BEEF-vdW": -1.55}, {"member": "R = phenyl", "rev-vdW-DF2": -2.0, "r²SCAN+rVV10": -2.26, "optB88-vdW": -2.19, "BEEF-vdW": -1.52}, {"member": "R = octyl", "rev-vdW-DF2": -2.26, "r²SCAN+rVV10": -2.49, "optB88-vdW": -2.59, "BEEF-vdW": -1.74}, {"member": "R = 1H,1H,2H,2H-perfluorodecyl", "rev-vdW-DF2": -2.3, "r²SCAN+rVV10": -2.73, "optB88-vdW": -2.87, "BEEF-vdW": -2.18}, {"member": "R = dodecyl", "rev-vdW-DF2": -2.61, "r²SCAN+rVV10": -2.85, "optB88-vdW": -3.09, "BEEF-vdW": -2.03}, {"member": "R = octadecyl", "rev-vdW-DF2": -3.14, "r²SCAN+rVV10": -3.39, "optB88-vdW": -3.84, "BEEF-vdW": -2.39}], "agreement": {"margin": 0.1, "all methods": {"on_each_member's_sign": {"agree": 6, "disagree": 0}, "on_each_pair's_order": {"agree": 12, "disagree": 1, "too_close_to_tell": 2}}, "r²SCAN+rVV10 against rev-vdW-DF2": {"on_each_member's_sign": {"agree": 6, "disagree": 0}, "on_each_pair's_order": {"agree": 13, "disagree": 0, "too_close_to_tell": 2}, "mean_difference": -0.27, "mean_absolute_difference_as_percent_of_the_mean_size": 11.3, "mean_absolute_difference_in_changes_between_members_as_percent_of_their_mean_size": 15.5}, "optB88-vdW against rev-vdW-DF2": {"on_each_member's_sign": {"agree": 6, "disagree": 0}, "on_each_pair's_order": {"agree": 13, "disagree": 0, "too_close_to_tell": 2}, "mean_difference": -0.41, "mean_absolute_difference_as_percent_of_the_mean_size": 17.2, "mean_absolute_difference_in_changes_between_members_as_percent_of_their_mean_size": 49.7}, "BEEF-vdW against rev-vdW-DF2": {"on_each_member's_sign": {"agree": 6, "disagree": 0}, "on_each_pair's_order": {"agree": 12, "disagree": 1, "too_close_to_tell": 2}, "mean_difference": 0.478, "mean_absolute_difference_as_percent_of_the_mean_size": 20.1, "mean_absolute_difference_in_changes_between_members_as_percent_of_their_mean_size": 47.5}}}, {"quantity": "the change of work function, in eV", "methods_and_checks": ["Plane-wave PAW DFT in VASP 6.6.1, at 0 K with no vibrations. rev-vdW-DF2 relaxed the structures, and r²SCAN+rVV10, optB88-vdW and BEEF-vdW are single points on those. These calculations missed our marks against measured monolayers, as their changes of work function are off by 69 to 87%, mostly too negative, and their energies are unchecked. A second, harder search of 55 random layers found a packing over 0.1 eV lower for 3 of them, by up to 0.3 eV (16%). It moved their changes of work function, which depend strongly on the packing, by about 0.14 eV (12%) on average, and by up to 1.6 eV."], "members": [{"member": "R = butyl", "rev-vdW-DF2": -1.27, "r²SCAN+rVV10": -1.31, "optB88-vdW": -1.27, "BEEF-vdW": -1.21}, {"member": "R = phenyl", "rev-vdW-DF2": -1.24, "r²SCAN+rVV10": -1.27, "optB88-vdW": -1.25, "BEEF-vdW": -1.18}, {"member": "R = octyl", "rev-vdW-DF2": -1.2, "r²SCAN+rVV10": -1.25, "optB88-vdW": -1.2, "BEEF-vdW": -1.15}, {"member": "R = 1H,1H,2H,2H-perfluorodecyl", "rev-vdW-DF2": 0.08, "r²SCAN+rVV10": 0.08, "optB88-vdW": 0.09, "BEEF-vdW": 0.16}, {"member": "R = dodecyl", "rev-vdW-DF2": -1.19, "r²SCAN+rVV10": -1.22, "optB88-vdW": -1.19, "BEEF-vdW": -1.14}, {"member": "R = octadecyl", "rev-vdW-DF2": -1.2, "r²SCAN+rVV10": -1.23, "optB88-vdW": -1.2, "BEEF-vdW": -1.15}], "agreement": {"margin": 0.3, "all methods": {"on_each_member's_sign": {"agree": 5, "disagree": 0, "too_close_to_tell": 1}, "on_each_pair's_order": {"agree": 5, "disagree": 0, "too_close_to_tell": 10}}, "r²SCAN+rVV10 against rev-vdW-DF2": {"on_each_member's_sign": {"agree": 5, "disagree": 0, "too_close_to_tell": 1}, "on_each_pair's_order": {"agree": 5, "disagree": 0, "too_close_to_tell": 10}, "mean_difference": -0.03, "mean_absolute_difference_as_percent_of_the_mean_size": 2.9, "mean_absolute_difference_in_changes_between_members_as_percent_of_their_mean_size": 4.1}, "optB88-vdW against rev-vdW-DF2": {"on_each_member's_sign": {"agree": 5, "disagree": 0, "too_close_to_tell": 1}, "on_each_pair's_order": {"agree": 5, "disagree": 0, "too_close_to_tell": 10}, "mean_difference": 0.0, "mean_absolute_difference_as_percent_of_the_mean_size": 0.3, "mean_absolute_difference_in_changes_between_members_as_percent_of_their_mean_size": 1.4}, "BEEF-vdW against rev-vdW-DF2": {"on_each_member's_sign": {"agree": 5, "disagree": 0, "too_close_to_tell": 1}, "on_each_pair's_order": {"agree": 5, "disagree": 0, "too_close_to_tell": 10}, "mean_difference": 0.0583, "mean_absolute_difference_as_percent_of_the_mean_size": 5.7, "mean_absolute_difference_in_changes_between_members_as_percent_of_their_mean_size": 2.8}}}]}